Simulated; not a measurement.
{"formula": "Mg6Au2Al", "space_group": "Immm", "property": "orbital make-up of the electronic states", "method": {"name": "r²SCAN, with Löwdin's projections of the states", "program": "our DFT code", "known_error": "In our tests on 61 crystals, our DFT code and VASP agreed within 0.05 eV on a centre and 1 point on a share nine times in ten, but another choice of orbitals often changes a share by 10 to 60% of itself, and typically moves a centre by 0.1 eV, or by 0.3 for an early metal's d and 0.7 for a metal's p."}, "notes": ["Our DFT code projects the states on free atoms' orbitals, made orthogonal by Löwdin's method, and our own script averages over energy, so counts and shares are approximate.", "A shell's centre is the mean energy of the middle 80% of its filled states, over all its element's atoms, and its marks are the means around their 10% and 90% points. Its count includes its share of the bonds, so a formally empty shell has one too.", "Energies are from the Fermi level, and states are counted down to −12 eV, or −17 for Al 3p. A shell may have gaps between its marks, so its centre is a mean and needn't be a level. Weight in a distant band can pull a mark far out, and the centre too.", "Densities of states are of both spins, and are converged to about 5%, except beside narrow peaks and in dips. Those at the Fermi level are averaged over about 0.1 eV, so beside a steep edge they take in its tail.", "These states are calculated without spin–orbit coupling, which would split Au 5d."], "caution": "Some of these results are doubtful; see the notes after them.", "values": {"filled_shells": {"Au 5d": {"electrons_per_atom": 9.8, "centre_eV": -5.51, "lower_mark_eV": -6.1, "upper_mark_eV": -4.6}, "Al 3p": {"electrons_per_atom": 3.5, "centre_eV": -2.72, "lower_mark_eV": -5.9, "upper_mark_eV": -0.6}}, "states_at_the_fermi_level_per_eV_per_atom": 0.3, "mean_states_per_eV_per_atom_in_ranges_from_the_fermi_level": {"−1.5 to 0 eV": 0.35, "−0.3 to 0 eV": 0.3, "0 to 0.3 eV": 0.31, "0 to 1.5 eV": 0.35}, "shares_at_the_fermi_level_percent": {"Al 3p": 16, "Au 5d": 3, "the rest": 81}, "states_at_the_fermi_level_per_eV_per_atom_of_its_element": {"Au 5d": 0.035, "Al 3p": 0.44}}, "structure": {"cell": {"a": 8.441, "b": 8.65, "c": 10.174}, "sites": [["Mg", "8l", 0, 0.1924, 0.1533], ["Mg", "8m", 0.3068, 0, 0.2516], ["Mg", "8n", 0.3093, 0.3017, 0], ["Au", "4e", 0.1993, 0, 0], ["Au", "4i", 0, 0, 0.3576], ["Al", "2b", 0, 0.5, 0.5], ["Al", "2d", 0.5, 0, 0.5]], "relaxed_in": "r²SCAN", "starting_structure": "a guess, made by putting other elements into a known structure and scaling its cell"}, "ground_state": {"method": "r²SCAN", "program": "our DFT code", "energy_above_hull_meV_per_atom": 67, "magnetic_order": "none"}, "notes_on_the_results": {"notes": ["Within 1.5 eV of the Fermi level the density of states, per eV and atom and averaged over about 0.1 eV, is highest (0.43) at −0.80 eV. Within 1.5 eV of the Fermi level it is lowest (0.28) at −0.05 eV.", "The rest of the states lies in shells that aren't named, such as most elements' outer s, or in no orbital, as between the atoms. At the Fermi level it is so large that the named shells are a poor description. Most metals' empty p shells aren't projected on, so their neighbours' counts and shares take in part of that weight."]}, "run_times": {"this_property": ["Our DFT code, r²SCAN single point with density of states (18 atoms, 6×6×6 k-mesh, 11×11×11 k-mesh for the density of states): 1.9 min on 16 vCPUs (Intel Xeon)."]}}